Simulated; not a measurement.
{"title": "Ordered monolayers of R–SO₃H (R = dodecyl) on bare tetragonal SrTiO₃(001), SrO-ended", "method": "Plane-wave PAW DFT in VASP 6.6.1, at 0 K with no vibrations. rev-vdW-DF2 relaxed the structures, and r²SCAN+rVV10, optB88-vdW and BEEF-vdW are single points on those. The three vdW-DFs use VASP's recommended PAW datasets at 500 eV, and r²SCAN+rVV10 harder ones at 600 eV. The single points have real-space projectors, a dipole correction and on a metal a finer mesh of k-points than the relaxations. Smearing is Gaussian, of 0.15 eV on a metal and otherwise 0.03, and energies are extrapolated to none. At each density, rigid molecules with extended chains were packed from random starts, the learned potential PET-MAD-S with D3 relaxed and varied the best of those, and DFT relaxed the lowest few. The free molecule is the lowest of up to four conformers, with its chain extended. A second search on the potential began from the lowest arrangements of the heads and their protons that it had found with ethyl tails. Where a layer seemed to lie too high it had a further start, which was built from a like layer with another tail or on a like face, or came from a longer search on the potential.", "known_errors": "This kind of calculation missed our marks against measured monolayers, each of which was compared at its measured density, or else at the one with the lowest energy per molecule. For 33 layers the change of work function was off by 0.5 to 0.6 eV (69 to 87%, by the functional), mostly too negative, which is about as poor as guessing one value. Only 8 of those were measured from a clean face, and there rev-vdW-DF2 was off by 0.4 eV (56%). The tilts of 22 were off by 23° (109%), mostly too large. The thicknesses of 13 were off by 18%, and the densities of 18 by 19%, both mostly too small. The energies are unchecked. A second, harder search of 55 random layers found a packing over 0.1 eV lower for 3 of them, by up to 0.3 eV (16%). It moved their changes of work function, which depend strongly on the packing, by about 0.14 eV (12%) on average, and by up to 1.6 eV. Finer k-points moved 16 layers' energies by at most 0.02 eV (0.3% on average). The layer is a perfect crystal with at most three molecules in its cell, on a flat face. So small a cell can space the heads unevenly, which overstates a layer's crowding. A real layer has disordered chains, domains and pinholes, and may rebuild the face, as thiolates do on Cu, Ag and Au by binding adatoms. The search started from the stated form of the head, with acidic protons free to move, so another form may be lower. No barrier to forming the layer, or to its falling apart, was calculated. The energies leave out the entropy that a gas loses on binding, and any solvent, so they don't by themselves say which density forms. ", "face": {"name": "bare tetragonal SrTiO₃(001), SrO-ended", "made": "The slab was cut from the bulk crystal, with 5 planes, of which the lowest 2 are held. Its back is bare and relaxed. It keeps the lattice constants of r²SCAN+rVV10, and was relaxed again in each layer's own cell.", "caveat": "This slab is the plain cut of the crystal's low-temperature form, and leaves out any reconstruction of the real face.", "known_error": "This slab is thin: with four more planes, one layer's change of work function grew by 0.29 eV (12%), and the energy moved by at most 0.05 eV (4%). "}, "molecule": {"formula": "C₁₂H₂₆O₃S", "smiles": "OS(=O)(=O)CCCCCCCCCCCC", "R": "dodecyl"}, "equation": "R–SO₃H → RSO₃* + H*", "notation": "* marks what is on the face, and a negative energy is downhill from the clean face and the gas. The H* is on one of the face's anions. A tilt is from the face's normal, and the thickness runs from the clean face's highest atom to each molecule's highest, both other than H, and is averaged over the cell's molecules. The change of work function is that of the vacuum level over the face, against that under the slab. It leaves out band bending.", "layers": [{"molecules_per_nm²": 4.95, "area_per_molecule_Å²": 20.2, "molecules_in_the_cell": 3, "k_points": "3×2", "energy_of_the_equation_per_molecule_eV": {"rev-vdW-DF2": -3.4, "r²SCAN+rVV10": -3.67, "optB88-vdW": -4.0, "BEEF-vdW": -2.95}, "energy_per_area_in_rev-vdW-DF2_eV_per_nm²": -16.8, "change_of_work_function_eV": {"rev-vdW-DF2": 1.99, "r²SCAN+rVV10": 2.21, "optB88-vdW": 2.02, "BEEF-vdW": 2.16}, "tilt_of_each_tail_degrees": [30, 31, 29], "thickness_Å": 16.4, "gauche_bonds_within_the_cell's_tails": 0, "each_molecule's_bonds_to_the_face_Å": ["O–Sr 2.56, O–Sr 2.65, O–Sr 3.02, O–Sr 3.16", "O–Sr 2.53, O–Sr 2.54, O–Sr 2.60, O–Sr 2.76, O–Sr 2.94", "O–Sr 2.57, O–Sr 2.74, O–Sr 2.81"], "packings_relaxed_with_the_potential": 480, "DFT's_other_packings_above_it_eV_per_molecule": [0.01, 0.1]}, {"molecules_per_nm²": 3.3, "area_per_molecule_Å²": 30.3, "molecules_in_the_cell": 1, "k_points": "3×3", "energy_of_the_equation_per_molecule_eV": {"rev-vdW-DF2": -3.7, "r²SCAN+rVV10": -3.95, "optB88-vdW": -4.29, "BEEF-vdW": -3.47}, "energy_per_area_in_rev-vdW-DF2_eV_per_nm²": -12.2, "change_of_work_function_eV": {"rev-vdW-DF2": 1.17, "r²SCAN+rVV10": 1.34, "optB88-vdW": 1.19, "BEEF-vdW": 1.28}, "tilt_of_each_tail_degrees": [55], "thickness_Å": 11.8, "gauche_bonds_within_the_cell's_tails": 0, "each_molecule's_bonds_to_the_face_Å": ["O–Sr 2.60, O–Sr 2.64, O–Sr 2.79, O–Sr 2.97"], "packings_relaxed_with_the_potential": 239, "DFT's_other_packings_above_it_eV_per_molecule": [0.01, 0.04]}, {"molecules_per_nm²": 2.2, "area_per_molecule_Å²": 45.4, "molecules_in_the_cell": 2, "k_points": "2×2", "energy_of_the_equation_per_molecule_eV": {"rev-vdW-DF2": -3.79, "r²SCAN+rVV10": -4.04, "optB88-vdW": -4.34, "BEEF-vdW": -3.68}, "energy_per_area_in_rev-vdW-DF2_eV_per_nm²": -8.4, "change_of_work_function_eV": {"rev-vdW-DF2": 1.61, "r²SCAN+rVV10": 1.74, "optB88-vdW": 1.62, "BEEF-vdW": 1.67}, "tilt_of_each_tail_degrees": [68, 64], "thickness_Å": 9.1, "gauche_bonds_within_the_cell's_tails": 0, "each_molecule's_bonds_to_the_face_Å": ["O–Sr 2.63, O–Sr 2.70, O–Sr 2.74, O–Sr 2.76", "O–Sr 2.64, O–Sr 2.72, O–Sr 2.81, O–Sr 2.91"], "packings_relaxed_with_the_potential": 455, "DFT's_other_packings_above_it_eV_per_molecule": [0.07, 0.08, 0.08, 0.1, 0.14]}], "between_the_densities": {"molecules_per_nm²_with_the_lowest_energy_per_molecule": {"rev-vdW-DF2": 2.2, "r²SCAN+rVV10": 2.2, "optB88-vdW": 2.2, "BEEF-vdW": 2.2}, "one_density_is_within_0.05_eV_of_the_lowest_in_every_method": true, "energy_of_each_added_molecule_eV": {"from 2.20 to 3.30 per nm²": {"rev-vdW-DF2": -3.5, "r²SCAN+rVV10": -3.8, "optB88-vdW": -4.2, "BEEF-vdW": -3.0}, "from 3.30 to 4.95 per nm²": {"rev-vdW-DF2": -2.8, "r²SCAN+rVV10": -3.1, "optB88-vdW": -3.4, "BEEF-vdW": -1.9}}, "note": "An added molecule's energy is a small difference between two layers, which magnifies their errors several times."}, "structure_of_one_layer": {"molecules_per_nm²": 4.95, "cell_Å": [[5.502, 0.0, 0.0], [0.0, 11.005, 0.0], [0.0, 0.0, 48.0]], "atoms_Å": ["Sr 2.75 0.00 1.19 held", "Sr 5.50 2.75 1.19 held", "O 5.50 0.00 1.00 held", "O 2.75 2.75 1.00 held", "Ti 2.75 2.75 2.92 held", "Ti 5.50 0.00 2.92 held", "O 1.31 1.44 2.95 held", "O 4.19 4.06 2.96 held", "O 4.06 1.31 2.96 held", "O 1.44 4.19 2.95 held", "Sr 5.48 2.73 4.97", "Sr 2.76 0.01 5.01", "O 2.77 2.70 4.88", "O -0.03 -0.02 4.97", "Ti 5.50 0.01 6.88", "Ti 2.74 2.72 6.94", "O 3.99 4.30 6.77", "O 1.53 1.21 6.91", "O 1.24 4.02 6.79", "O 4.32 1.52 6.94", "Sr 2.76 0.17 9.23", "Sr 5.52 2.69 9.10", "O 5.74 0.10 9.03", "O 2.77 2.84 8.72", "Sr 2.75 5.50 1.19 held", "Sr 5.50 8.26 1.19 held", "O 5.50 5.50 1.00 held", "O 2.75 8.25 1.00 held", "Ti 2.75 8.26 2.92 held", "Ti 5.50 5.50 2.92 held", "O 1.31 6.94 2.95 held", "O 4.19 9.57 2.96 held", "O 4.06 6.82 2.96 held", "O 1.44 9.69 2.95 held", "Sr 5.48 8.25 5.01", "Sr 2.71 5.47 4.97", "O 2.81 8.22 5.02", "O -0.00 5.64 4.95", "Ti 5.47 5.45 6.86", "Ti 2.72 8.25 6.94", "O 4.03 9.78 7.06", "O 1.52 6.77 7.05", "O 1.24 9.49 6.89", "O 4.27 7.02 7.16", "Sr 2.72 5.36 8.95", "Sr 5.49 8.35 8.93", "O 5.57 5.14 8.89", "O 2.63 8.56 9.03", "O 1.68 6.74 10.84", "S 0.51 6.30 11.66", "O 0.50 4.88 11.99", "O -0.71 6.73 10.90", "C 0.60 7.21 13.19", "C 1.63 6.63 14.16", "C 1.73 7.55 15.38", "C 2.83 7.17 16.37", "C 2.88 8.11 17.57", "C 3.99 7.79 18.57", "C 4.01 8.73 19.77", "C 5.12 8.42 20.78", "C 5.13 9.36 21.98", "C 6.23 9.04 23.00", "C 6.25 9.99 24.19", "C 7.32 9.66 25.22", "H 0.86 8.24 12.91", "H -0.42 7.20 13.60", "H 2.61 6.56 13.66", "H 1.33 5.61 14.47", "H 0.75 7.58 15.90", "H 1.92 8.58 15.02", "H 2.68 6.13 16.72", "H 3.80 7.19 15.84", "H 1.90 8.09 18.09", "H 3.01 9.15 17.21", "H 4.97 7.83 18.05", "H 3.87 6.75 18.92", "H 3.03 8.69 20.29", "H 4.12 9.78 19.42", "H 5.01 7.37 21.13", "H 6.10 8.46 20.27", "H 4.15 9.32 22.49", "H 5.25 10.40 21.63", "H 6.11 8.00 23.36", "H 7.22 9.07 22.49", "H 6.39 11.03 23.82", "H 5.25 9.98 24.68", "H 8.32 9.66 24.76", "H 7.34 10.38 26.05", "H 7.16 8.65 25.65", "O 1.57 2.17 11.03", "S 2.87 2.73 11.48", "O 3.13 4.13 11.12", "O 4.00 1.85 11.04", "C 2.76 2.70 13.26", "C 3.94 3.37 13.96", "C 3.78 3.36 15.49", "C 4.96 4.03 16.20", "C 4.87 3.98 17.72", "C 6.07 4.63 18.41", "C 6.01 4.58 19.94", "C 7.21 5.24 20.61", "C 7.15 5.19 22.14", "C 8.35 5.84 22.83", "C 8.27 5.78 24.36", "C 9.48 6.41 25.05", "H 1.82 3.23 13.46", "H 2.63 1.63 13.53", "H 4.02 4.41 13.60", "H 4.88 2.88 13.67", "H 3.68 2.31 15.85", "H 2.84 3.87 15.77", "H 5.90 3.56 15.87", "H 5.02 5.09 15.87", "H 4.79 2.92 18.05", "H 3.94 4.47 18.06", "H 6.15 5.69 18.08", "H 7.00 4.14 18.06", "H 5.93 3.53 20.27", "H 5.08 5.08 20.28", "H 8.14 4.75 20.27", "H 7.29 6.29 20.28", "H 7.06 4.14 22.47", "H 6.22 5.69 22.48", "H 9.28 5.34 22.49", "H 8.43 6.89 22.51", "H 7.35 6.30 24.69", "H 8.16 4.73 24.68", "H 9.61 7.46 24.75", "H 9.40 6.37 26.14", "H 10.41 5.87 24.77", "O 4.50 9.70 10.88", "S 3.73 9.83 12.18", "O 3.50 8.57 12.85", "O 2.49 10.57 11.89", "C 4.87 10.77 13.20", "C 4.65 10.64 14.70", "C 5.82 11.28 15.45", "C 5.75 11.13 16.97", "C 6.93 11.80 17.67", "C 6.89 11.68 19.20", "C 8.06 12.39 19.88", "C 8.04 12.29 21.40", "C 9.20 13.01 22.07", "C 9.20 12.93 23.59", "C 10.39 13.64 24.23", "C 10.40 13.56 25.76", "H 5.86 10.38 12.91", "H 4.83 11.81 12.83", "H 4.57 9.57 14.97", "H 3.70 11.11 15.01", "H 5.90 12.35 15.19", "H 6.76 10.81 15.09", "H 4.80 11.57 17.34", "H 5.71 10.05 17.24", "H 6.96 12.87 17.39", "H 7.87 11.36 17.30", "H 6.89 10.61 19.48", "H 5.93 12.10 19.57", "H 8.06 13.45 19.58", "H 9.01 11.97 19.50", "H 7.08 12.70 21.78", "H 8.05 11.22 21.70", "H 9.19 14.08 21.76", "H 10.15 12.60 21.68", "H 8.26 13.35 23.99", "H 9.20 11.86 23.90", "H 11.32 13.22 23.83", "H 10.38 14.70 23.92", "H 10.44 12.51 26.09", "H 11.27 14.08 26.19", "H 9.49 14.00 26.18", "H 5.38 -0.17 9.91", "H 2.63 8.08 9.88", "H 5.25 5.68 9.66"]}, "run_times": ["rev-vdW-DF2 relaxation of a molecule in VASP, with the learned potential PET-MAD-S choosing the steps, 3 runs (42 atoms): 428 to 532 s each on 32 vCPUs (AMD EPYC, Intel Xeon).", "single points of a molecule in VASP, in rev-vdW-DF2, optB88-vdW, BEEF-vdW (42 atoms): 502 s on 32 vCPUs (AMD EPYC).", "single points of a molecule in VASP, in r²SCAN+rVV10 (42 atoms): 347 s on 32 vCPUs (AMD EPYC).", "search over packings with the learned potential PET-MAD-S and D3, 12 runs (84 to 174 atoms): 852 to 2,015 s each on 32 vCPUs (AMD EPYC, Intel Xeon).", "rev-vdW-DF2 relaxation in VASP, with the learned potential PET-MAD-S choosing the steps, 14 runs (66 to 174 atoms): 343 to 3,760 s each on 32 vCPUs (AMD EPYC, Intel Xeon).", "rev-vdW-DF2 relaxation in VASP, with the learned potential PET-MAD-S choosing the steps, 4 runs (24 to 48 atoms): 767 to 2,650 s each on 16 vCPUs (AMD EPYC).", "single points in VASP, in rev-vdW-DF2, optB88-vdW, BEEF-vdW, 4 runs (66 to 174 atoms): 243 to 3,621 s each on 32 vCPUs (AMD EPYC, Intel Xeon).", "single points in VASP, in r²SCAN+rVV10, 6 runs (24 to 174 atoms): 346 to 4,174 s each on 32 vCPUs (AMD EPYC, Intel Xeon).", "single points in VASP, in rev-vdW-DF2, with spin, 3 runs (66 to 174 atoms): 366 to 2,161 s each on 32 vCPUs (AMD EPYC, Intel Xeon).", "single points in VASP, in rev-vdW-DF2, optB88-vdW, BEEF-vdW, 2 runs (24 to 48 atoms): 873 to 1,655 s each on 16 vCPUs (AMD EPYC).", "search over packings with the learned potential PET-MAD-S and D3, 6 runs (36 to 66 atoms): 134 to 715 s each on 16 vCPUs (AMD EPYC, Intel Xeon)."]}